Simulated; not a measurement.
{"film": "amorphous InGaZnO₄ of low density (4.75 g/cm³)", "defect": "an oxygen vacancy", "series": "Oxygen vacancies in amorphous InGaZnO₄ of low density (4.75 g/cm³), from site to site", "method": "Plane-wave PAW DFT in our DFT code, at the one k-point (¼, ¼, ¼) and at the film's own fixed lattice. r²SCAN found the structures, with the middle of a smooth cutoff at 330 eV in the searches and then at 540 eV. HSE06, DD-PBE0 and HISS are single points at those structures, at 510 eV. DD-PBE0 has 1/ε∞ = 0.337 of exact exchange, by the film's calculated ε∞, and HISS is a double range-separated hybrid. An even number of electrons was relaxed without spin, and then tested for a lower magnetic state in r²SCAN, but in the hybrids only at saddles with a narrow gap. \"HSE06, relaxed\" is no single point, but has each structure converged again in HSE06. At each charge DFT relaxed starting structures about the site, and for a full shell that stayed there a learned potential proposed more. The lowest form at the site was taken, which needn't be the lowest in the cell. Where hops were searched, it then settled, step by step, into any lower minimum that it reaches with its electrons kept, either over less than 0.2 eV or, if that minimum is no hop away, by a way no higher than its lowest hop. Values are for the settled form unless they say otherwise. A vacancy lies at that O site of the perfect film which is left over when all O are matched to those by the least movement, so it can move while trapped electrons stay on some of the same metals. An ionised one often settles at another site, and its main level then includes that move. Annealing, which wasn't done, would let an ionised one find lower sites and the glass close up further about it, and so raise its levels. A hop moves an O or H by over 1.5 Å to another site, or changes what an H is bonded to. It keeps any trapped electrons at every minimum and saddle on its way, and in r²SCAN has a barrier back of at least 0.15 eV. Its barrier is r²SCAN's highest saddle over the start, with no zero-point energy or correction for images. Where it has several, those within 0.1 eV of that one were tested too, and some lower ones, as where its prefactor is large. Its rate adds the waiting time over any of them that lengthens the wait by a quarter or more in some method. An untested one may still be the slowest. A rate is along that one way, and counts no time in any minimum but the start. A hop's end may fall further. A single hop may be undone, so these aren't the activation energies of diffusion. Climbing-image nudged elastic bands (NEBs) ran towards the likeliest neighbouring minima. A saddle was sought at each hump, and any that converged was relaxed down both sides, until saddles, or NEBs with no hump, joined the two ends, or a few rounds had run. The lowest hops found are given, with each sort of end in turn. Rates are from harmonic transition-state theory with quantum modes and no thermal expansion, times Skodje and Truhlar's tunnelling factor for a parabolic barrier. A prefactor is one saddle's rate divided by exp(−barrier/kT), so it includes the zero-point energy, which the barrier leaves out. Every method's rate has r²SCAN's prefactor, in which any other mode within 15 cm⁻¹ of zero counts as 15. The modes are the whole cell's, at the lower cutoff. Structures and charges are r²SCAN's. In, Ga and Zn count as bonded to O within 2.65, 2.35 and 2.5 Å, and to H within 2.45, 2.2 and 2.25. A bond to O is broken or made if it passes that by 0.15 Å on both sides. Coordinates are in Å from the O, the vacant site, the H or the middle of two H.", "film's_making": "The film is modelled by 8 cubic, periodic and stoichiometric cells of 168 atoms, with no surface and no hydrogen of their own. A learned potential cooled each from a melt, at 10 K/ps from 1,900 to 700 K, in a swollen box that it then released, which left it less dense, with wider voids. r²SCAN relaxed the cells to zero pressure, though a cube keeps a shear stress of about 1 GPa, and aged them: it put a vacancy (neutral, and +2) or a proton at each O, or a hydride beside each metal atom, relaxed, undid that and relaxed again, and kept any form that was over 0.04 eV lower with no O–O or metal–metal bond. A wider search can still find lower ones. A sputtered or ALD film isn't made so, and its structure may differ.", "known_errors": "At 34 sites r²SCAN's search was repeated with twice the effort and another seed. Of their 50 lowest barriers, 37 stayed within 0.05 eV. The rest moved by a median of 24%, and three several-fold, mostly as the defect began in another form. At the full cutoff and with opposite finite differences, 12 hops' r²SCAN prefactors moved by 0.08 of a decade (root mean square; 20%), but the harmonic approximation itself wasn't tested. Converged again in cells eight times as large, in r²SCAN at the lower cutoff, 61 barriers moved by 0.10 eV (root mean square; 12% of their mean), and most where the defect rearranges the film widely. Nine more had saddles whose filled level lay over r²SCAN's conduction edge or within 0.3 eV of it, and at least four of those ionised. Even with their electrons kept at the defect, the nine fell by 25% on average (17% in HSE06 at those structures), and two by over 75%. At the same structures, 31 r²SCAN barriers differed in VASP by 0.05 eV (root mean square; 6%). Against the RPA at the same structures, 36 barriers of defects with H were on average 12% lower in r²SCAN, and 7 to 8% in HSE06 and DD-PBE0, while HISS's scattered by 12%. For 24 of bare vacancies, the root mean square difference was 5% in HSE06 and DD-PBE0, 10% in r²SCAN and 14% in HISS. ", "lab_check": "We found no measured barrier or rate that is known to be this defect's, so these values are unchecked. Models of films' anneals and transistors' drift that were built on like calculations have missed their tests against measurements.", "cell": {"atoms": "In24 Ga24 Zn24 O96", "side_Å": 13.91, "film's_density_g/cm³": 4.75}, "site": "cell 2, site 110 (In2Ga), an O that was chosen at random, apart from its cell's others", "charges": [{"charge": "+2", "start": {"vacant_O_site_in_the_perfect_film,_which_isn't_the_chosen_one": {"its_metals_(and_how_many_O_each_has)": "Ga at 1.82 Å (4 O), Zn at 1.91 Å (4 O), In at 2.13 Å (6 O)", "Bader_charge_e": -1.3, "electron's_potential_energy_over_the_mean_at_O_eV": 0.01}}, "search": "24 relaxations at neighbouring places, 46 NEBs and 56 saddles", "hops": [{"hop": "the vacancy moves", "saddles_on_the_way": 2, "at_the_highest": "a rearrangement on the way", "film's_change": {"furthest_move": "O by 2.22 Å", "move_over_0.5_Å": "6 O, 3 Zn, 1 In and 1 Ga", "bonds_broken": "2 In–O, 2 Ga–O and 3 Zn–O", "bonds_made": "3 In–O, 2 Ga–O and 3 Zn–O"}, "saddle": {"its_unstable_mode_moves_most": "O", "moving_O's_metals": "Ga at 1.84 Å (4 O), In at 2.17 Å (5 O)", "atoms_within_3.5_Å_of_the_moving_O_xyz": "O 0.00 0.00 0.00; Ga 0.37 -0.56 1.71; In -1.16 -0.98 -1.54; Zn -1.45 1.90 -0.88; O 2.18 0.04 1.69; In 2.68 -0.59 -0.28; O 0.65 -1.32 -2.55; O -2.55 0.56 -1.40; In 1.38 2.48 -0.89; O -0.16 1.68 -2.59; O 2.51 0.93 -1.64; O -0.73 0.05 3.05; O 0.71 -2.34 2.02", "imaginary_wavenumber_cm⁻¹": 75}, "end": {"metals_about_the_emptied_site": "InZn2"}, "end_over_the_start_eV": {"r²SCAN": 0.56, "HSE06": 0.75, "DD-PBE0": 0.75, "HISS": 0.78, "HSE06, relaxed": 0.75}, "barrier_eV": {"r²SCAN": 0.77, "HSE06": 0.91, "DD-PBE0": 0.97, "HISS": 0.98, "HSE06, relaxed": 0.91}, "barrier's_range_across_methods": {"eV": 0.22, "percent_of_their_mean": 24}, "zero-point_change_eV": -0.04, "rates": {"100 °C": {"prefactor_THz": 84.0, "log10_of_the_rate_per_second": {"r²SCAN": 3.6, "HSE06": 1.6, "DD-PBE0": 0.9, "HISS": 0.6, "HSE06, relaxed": 1.7}, "range_in_decades": 2.9}, "250 °C": {"prefactor_THz": 75.0, "log10_of_the_rate_per_second": {"r²SCAN": 6.5, "HSE06": 5.1, "DD-PBE0": 4.6, "HISS": 4.4, "HSE06, relaxed": 5.1}, "range_in_decades": 2.1}, "400 °C": {"prefactor_THz": 71.0, "log10_of_the_rate_per_second": {"r²SCAN": 8.1, "HSE06": 7.0, "DD-PBE0": 6.6, "HISS": 6.5, "HSE06, relaxed": 7.1}, "range_in_decades": 1.6}}}, {"hop": "the vacancy moves", "saddles_on_the_way": 1, "film's_change": {"furthest_move": "O by 2.10 Å", "move_over_0.5_Å": "9 O, 3 Ga, 4 Zn and 1 In", "bonds_broken": "2 In–O, 2 Ga–O and 4 Zn–O", "bonds_made": "1 In–O, 1 Ga–O and 4 Zn–O"}, "saddle": {"its_unstable_mode_moves_most": "O", "moving_O's_metals": "Ga at 1.86 Å (4 O), Ga at 1.89 Å (4 O), Zn at 2.29 Å (5 O)", "atoms_within_3.5_Å_of_the_moving_O_xyz": "O 0.00 0.00 0.00; Ga 0.27 -1.12 1.46; Ga -1.42 -0.87 -0.90; Zn 1.60 0.60 -1.53; O -0.95 -2.26 0.51; O -2.01 0.69 -1.72; O 0.94 2.47 -1.37; O 2.45 -1.26 -1.14; O 2.08 -1.13 1.85; Zn -1.07 2.38 -1.50; O 0.90 -0.22 -3.27", "imaginary_wavenumber_cm⁻¹": 40}, "end": {"metals_about_the_emptied_site": "InGa2"}, "end_over_the_start_eV": {"r²SCAN": 0.79, "HSE06": 0.79, "DD-PBE0": 0.8, "HISS": 0.82}, "barrier_eV": {"r²SCAN": 0.96, "HSE06": 0.96, "DD-PBE0": 1.01, "HISS": 1.07, "HSE06, relaxed": 0.95}, "barrier's_range_across_methods": {"eV": 0.11, "percent_of_their_mean": 11}, "zero-point_change_eV": -0.03, "rates": {"100 °C": {"prefactor_THz": 84.0, "log10_of_the_rate_per_second": {"r²SCAN": 1.0, "HSE06": 0.9, "DD-PBE0": 0.2, "HISS": -0.5, "HSE06, relaxed": 1.0}, "range_in_decades": 1.5}, "250 °C": {"prefactor_THz": 79.0, "log10_of_the_rate_per_second": {"r²SCAN": 4.7, "HSE06": 4.6, "DD-PBE0": 4.1, "HISS": 3.6, "HSE06, relaxed": 4.7}, "range_in_decades": 1.1}, "400 °C": {"prefactor_THz": 78.0, "log10_of_the_rate_per_second": {"r²SCAN": 6.7, "HSE06": 6.7, "DD-PBE0": 6.3, "HISS": 5.9, "HSE06, relaxed": 6.7}, "range_in_decades": 0.8}}, "notes": ["At the end, relaxing in HSE06 led to another structure, with a move of 1.0 Å, so that has no value."]}, {"hop": "the vacancy moves", "saddles_on_the_way": 3, "at_the_highest": "a rearrangement on the way", "film's_change": {"furthest_move": "O by 1.86 Å", "move_over_0.5_Å": "8 O, 3 Ga and 2 Zn", "bonds_broken": "4 Ga–O and 2 Zn–O", "bonds_made": "1 In–O, 2 Ga–O and 4 Zn–O"}, "saddle": {"its_unstable_mode_moves_most": "Zn", "moving_O's_metals": "Ga at 1.82 Å (4 O), Zn at 1.99 Å (4 O), Zn at 2.27 Å (5 O)", "atoms_within_3.5_Å_of_the_moving_O_xyz": "O 0.00 0.00 0.00; Ga 0.20 -0.92 -1.56; Zn -1.89 -0.31 0.53; Zn 1.05 -1.08 1.70; Zn -0.23 2.55 -1.01; O 1.97 -0.53 -2.09; O -2.55 -0.29 -1.48; O 2.71 -0.91 0.80; O 0.84 0.80 2.84; O -2.05 0.80 2.24; O -0.81 -2.41 -1.88; In 3.08 0.47 -0.63; O 0.55 3.19 0.51; Ga 1.41 2.34 1.86; O -0.36 -1.62 2.86; O -0.26 -0.27 -3.34", "imaginary_wavenumber_cm⁻¹": 96}, "end": {"metals_about_the_emptied_site": "In2GaZn"}, "end_over_the_start_eV": {"r²SCAN": 0.67, "HSE06": 0.78, "DD-PBE0": 0.73, "HISS": 0.71, "HSE06, relaxed": 0.78}, "barrier_eV": {"r²SCAN": 1.08, "HSE06": 1.22, "DD-PBE0": 1.21, "HISS": 1.23}, "barrier's_range_across_methods": {"eV": 0.15, "percent_of_their_mean": 13}, "zero-point_change_eV": -0.02, "other_saddles_that_slow_it": [{"over_r²SCAN's_highest_eV": {"r²SCAN": -0.06, "HSE06": -0.04, "DD-PBE0": -0.04, "HISS": -0.03}, "imaginary_wavenumber_cm⁻¹": 68, "zero-point_change_eV": -0.03, "prefactor_THz": {"100 °C": 43.0, "250 °C": 41.0, "400 °C": 40.0}}, {"over_r²SCAN's_highest_eV": {"r²SCAN": -0.09, "HSE06": -0.17, "DD-PBE0": -0.16, "HISS": -0.16}, "imaginary_wavenumber_cm⁻¹": 82, "zero-point_change_eV": 0.0, "prefactor_THz": {"100 °C": 24.0, "250 °C": 26.0, "400 °C": 26.0}}], "rates": {"100 °C": {"prefactor_THz": 47.0, "log10_of_the_rate_per_second": {"r²SCAN": -1.0, "HSE06": -2.9, "DD-PBE0": -2.8, "HISS": -3.1}, "range_in_decades": 2.1}, "250 °C": {"prefactor_THz": 48.0, "log10_of_the_rate_per_second": {"r²SCAN": 3.1, "HSE06": 1.8, "DD-PBE0": 1.9, "HISS": 1.6}, "range_in_decades": 1.5}, "400 °C": {"prefactor_THz": 48.0, "log10_of_the_rate_per_second": {"r²SCAN": 5.4, "HSE06": 4.3, "DD-PBE0": 4.4, "HISS": 4.2}, "range_in_decades": 1.1}}, "notes": ["At the saddle, relaxing in HSE06 led to another structure, with a move of 0.8 Å, so that has no value.", "Its rates count the other saddles given too, while the barrier and the prefactor beside them are those of r²SCAN's highest alone. A height over it is from single points at both saddles, as the search left them, with spin tested only at a narrow gap."]}]}, {"charge": "0", "start": {"vacant_O_site_in_the_perfect_film": {"its_metals_(and_how_many_O_each_has)": "Ga at 1.83 Å (4 O), In at 2.14 Å (6 O), In at 2.14 Å (5 O)", "Bader_charge_e": -1.3, "electron's_potential_energy_over_the_mean_at_O_eV": 0.16}, "trapped_electrons": {"of_the_highest_filled_level": "In with 4 O has 18% (and gains 0.66 e), Ga with 3 O has 16% (and gains 0.55 e)", "closest_of_those_metals": "In–Ga at 2.62 Å, against 2.92 in the perfect film"}}, "search": "10 relaxations at neighbouring places, 20 NEBs and 20 saddles", "ionising": "It can give electrons to the conduction band. In r²SCAN the lowest such way found has its top 0.39 eV over the start. That is only an upper bound, and has no rate, since the band lies well over its true edge at this k-point. That way is lower than any hop that was found at this charge, so in r²SCAN it would probably ionise first.", "hops": [{"hop": "the vacancy moves", "saddles_on_the_way": 1, "film's_change": {"furthest_move": "O by 2.25 Å", "move_over_0.5_Å": "3 O and 1 Ga", "bonds_broken": "1 In–O and 2 Zn–O", "bonds_made": "3 In–O"}, "saddle": {"its_unstable_mode_moves_most": "O", "moving_O's_metals": "Ga at 1.83 Å (3 O), Zn at 1.93 Å (4 O), In at 2.37 Å (4 O)", "atoms_within_3.5_Å_of_the_moving_O_xyz": "O 0.00 0.00 0.00; Ga 0.24 1.58 0.88; Zn 1.15 -1.39 -0.71; In 0.22 -0.69 2.25; O -0.27 -2.66 -0.98; O 1.45 2.51 -0.18; O 1.86 -0.52 -2.42; O -1.28 2.43 1.48; In 1.91 1.58 -2.05; O -0.76 -2.45 2.00", "imaginary_wavenumber_cm⁻¹": 129}, "end": {"trapped_electrons": {"of_the_highest_filled_level": "In with 3 O has 15% (and gains 0.62 e), Ga with 3 O has 15% (and gains 0.56 e)", "closest_of_those_metals": "In–Ga at 2.65 Å, against 3.41 in the perfect film"}, "metals_about_the_emptied_site": "InGaZn"}, "end_over_the_start_eV": {"r²SCAN": -0.48, "HSE06": -0.45, "DD-PBE0": -0.48, "HISS": -0.53}, "barrier_eV": {"r²SCAN": 0.96, "HSE06": 1.16, "DD-PBE0": 1.32, "HISS": 1.42}, "barrier's_range_across_methods": {"eV": 0.46, "percent_of_their_mean": 38}, "zero-point_change_eV": -0.03, "rates": {"100 °C": {"prefactor_THz": 17.0, "log10_of_the_rate_per_second": {"HSE06": -2.4, "DD-PBE0": -4.6, "HISS": -5.9}, "range_in_decades": 3.6}, "250 °C": {"prefactor_THz": 15.0, "log10_of_the_rate_per_second": {"HSE06": 2.1, "DD-PBE0": 0.4, "HISS": -0.5}, "range_in_decades": 2.5}, "400 °C": {"prefactor_THz": 15.0, "log10_of_the_rate_per_second": {"HSE06": 4.5, "DD-PBE0": 3.3, "HISS": 2.5}, "range_in_decades": 2.0}}, "notes": ["At the saddle, in r²SCAN, the highest filled level lies over the conduction edge or within 0.3 eV of it, so in a larger cell the band may take its electrons.", "At the saddle, relaxing in HSE06 led to another structure, with a move of 0.9 Å, so that has no value."]}], "notes": ["At the start, relaxing in HSE06 led to another structure, with a move of 0.6 Å, so that has no value."]}], "note_on_the_runs": "A run of rough relaxations has up to four, with the time of all and the steps of the longest.", "run_times": ["rough r²SCAN relaxations of a search, in our DFT code, 12 runs (167 atoms): 103 to 841 s each on 8 vCPUs (AMD EPYC).", "rough r²SCAN bands, with their saddles and descents, in our DFT code, 66 runs (167 atoms): 122 to 2,371 s each on 8 vCPUs (AMD EPYC, Intel Xeon).", "r²SCAN saddle search and single point, in our DFT code, 5 runs (167 atoms): 365 to 658 s each on 8 vCPUs (AMD EPYC).", "single points in HSE06, DD-PBE0, HISS, with the search for lower states, in our DFT code, 8 runs (167 atoms): 43 to 113 s each on one H200.", "HSE06 saddle search and single point, in our DFT code, 4 runs (167 atoms): 34 to 93 s each on one H200.", "r²SCAN relaxation and single point, in our DFT code, 4 runs (167 atoms): 235 to 330 s each on 8 vCPUs (AMD EPYC).", "HSE06 relaxation and single point, in our DFT code, 4 runs (167 atoms): 22 to 28 s each on one H200.", "the whole cell's rough r²SCAN force constants, by finite differences, in our DFT code, 6 runs (167 atoms): 192 to 290 s each on one H200.", "the whole cell's rough r²SCAN force constants, by finite differences, in our DFT code, 3 runs (167 atoms): 242 to 266 s each on one H100.", "single points in r²SCAN, HSE06, DD-PBE0, HISS, with the search for lower states, in our DFT code, 5 runs (167 atoms): 45 to 58 s each on one H100."]}